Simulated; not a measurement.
{"material": "amorphous Ge₃₆Si₁₄Te₅₀", "family": "chalcogenide glasses", "design": {"Ge": 36, "As": 0, "Sb": 0, "Si": 14, "Ga": 0, "chalcogens": {"Te": 100}}, "nominal_atomic_percent": {"Ge": 36, "Si": 14, "Te": 50.0}, "method": "One small cell of this glass, which a learned potential quenched from the melt. r²SCAN-D3 in the DFT code relaxed the atoms without spin, in a cell whose volume the potential had set, and HSE06 was run on the result. A gap lies between a cell's highest filled and lowest empty levels at Γ. The gap without tail states leaves about four orbitals per hundred atoms out of each band. The formation energy is from the elements' crystals, with no correction. The quench is many orders of magnitude faster than any real melt's, and the glass has no hydrogen or pores, so a deposited film may be denser or lighter. This composition may crystallise or unmix when it is really melted. In tests r²SCAN-D3 lowered the potential's resting cells by 20 to 75 meV/atom, so the potential's structures are approximate.", "check_against_measurements": "None of these values has been checked against measurements.", "atoms_in_the_cell": {"Ge": 29, "Si": 11, "Te": 40}, "shows_crystalline_order": false, "formation_energy_ev_per_atom": 0.072, "r2scan_gap_ev": 0.367, "r2scan_gap_without_tail_states_ev": 0.979, "hse06_gap_ev": 0.599, "hse06_gap_without_tail_states_ev": 1.278, "relaxation": {"converged": true, "steps": 15, "energy_change_ev": -2.34, "largest_force_left_ev_per_angstrom": 0.049}, "structure_from_the_learned_potential": {"cubic_cell_side_angstrom": 13.681, "positions_angstrom": {"Ge": [[4.428, 7.757, 12.292], [7.235, 4.211, 13.327], [3.021, 9.68, 1.265], [7.648, 5.574, 6.893], [5.91, 0.659, 13.653], [10.827, 7.239, 1.504], [12.742, 12.676, 7.007], [5.631, 2.305, 10.18], [3.411, 3.676, 13.139], [2.168, 6.72, 8.037], [5.969, 7.267, 7.851], [11.702, 5.81, 8.604], [9.373, 8.652, 9.188], [12.005, 6.634, 10.898], [9.005, 10.514, 7.597], [10.816, 8.767, 11.217], [11.098, 4.844, 0.795], [9.922, 11.266, 0.166], [12.0, 12.668, 9.507], [0.363, 0.434, 3.256], [0.018, 5.779, 7.18], [2.98, 12.456, 9.934], [1.177, 11.517, 1.329], [12.465, 2.867, 10.95], [9.818, 6.859, 7.485], [13.089, 3.406, 6.64], [12.455, 11.722, 0.069], [5.45, 11.55, 7.396], [9.77, 13.681, 10.329]], "Si": [[5.591, 2.001, 6.293], [10.422, 0.909, 1.857], [3.291, 10.571, 6.656], [0.737, 6.512, 0.227], [4.496, 4.009, 5.709], [10.811, 7.901, 5.547], [3.042, 11.531, 4.556], [0.632, 6.424, 11.543], [3.608, 0.049, 4.042], [1.89, 1.482, 4.789], [11.77, 1.13, 3.79]], "Te": [[13.165, 7.148, 5.033], [8.272, 12.983, 8.157], [10.954, 10.424, 5.846], [3.154, 6.866, 0.97], [8.591, 11.715, 11.629], [0.176, 0.509, 10.514], [9.289, 8.623, 13.492], [4.775, 10.373, 13.137], [9.274, 3.201, 1.874], [2.798, 0.073, 1.555], [6.092, 0.539, 4.292], [11.16, 3.176, 8.51], [4.669, 10.122, 3.269], [6.324, 5.347, 4.59], [0.514, 11.485, 3.992], [5.381, 3.018, 1.287], [9.279, 7.403, 3.614], [7.744, 1.866, 11.919], [5.167, 10.9, 9.917], [3.319, 8.106, 6.081], [3.923, 4.711, 8.088], [11.914, 0.655, 13.508], [7.579, 2.956, 7.591], [13.168, 8.419, 1.334], [1.143, 4.185, 10.531], [0.934, 1.309, 7.137], [7.181, 7.719, 10.209], [4.277, 0.41, 7.846], [10.321, 4.899, 11.973], [2.256, 8.068, 10.509], [13.67, 4.236, 0.954], [2.434, 3.897, 4.227], [3.813, 1.136, 11.911], [5.226, 4.822, 11.428], [7.041, 9.342, 6.275], [1.364, 10.936, 8.186], [10.582, 0.233, 5.768], [8.706, 12.742, 1.998], [11.947, 3.575, 4.293], [12.718, 10.658, 11.216]]}}, "structure_relaxed_by_dft": {"cubic_cell_side_angstrom": 13.681, "positions_angstrom": {"Ge": [[4.462, 7.751, 12.077], [6.952, 4.323, 13.12], [2.833, 9.934, 1.152], [7.459, 5.671, 7.055], [6.008, 0.696, 13.602], [10.725, 7.042, 1.473], [13.011, 12.181, 7.126], [5.315, 2.37, 10.138], [3.302, 3.376, 13.439], [2.296, 6.863, 7.792], [5.825, 7.391, 8.067], [11.651, 5.838, 8.635], [9.266, 8.578, 9.171], [11.936, 6.497, 10.996], [8.822, 10.542, 7.715], [10.786, 8.678, 11.159], [11.136, 4.557, 0.803], [9.873, 11.288, 0.121], [12.023, 12.462, 9.486], [0.474, 0.855, 3.399], [0.004, 5.992, 7.246], [3.165, 11.539, 10.908], [1.096, 11.888, 0.946], [12.593, 2.481, 10.88], [9.75, 6.83, 7.433], [13.228, 3.622, 6.546], [12.356, 11.403, 0.098], [5.302, 11.634, 7.167], [9.956, 13.679, 10.325]], "Si": [[5.567, 2.046, 6.421], [10.599, 0.819, 1.864], [3.052, 10.636, 6.605], [0.773, 6.296, 0.126], [4.638, 4.109, 5.662], [10.846, 7.991, 5.627], [2.785, 11.758, 4.573], [0.594, 6.121, 11.467], [3.622, 0.252, 4.16], [2.069, 1.807, 4.924], [11.764, 1.394, 3.827]], "Te": [[13.27, 7.488, 5.14], [8.305, 13.047, 8.223], [10.874, 10.532, 6.032], [3.121, 7.136, 0.807], [8.549, 11.779, 11.618], [0.371, 0.231, 10.343], [9.285, 8.607, 13.41], [4.634, 10.62, 13.072], [9.155, 2.943, 1.62], [2.715, 0.621, 1.78], [6.126, 0.537, 4.418], [11.352, 3.224, 8.403], [4.432, 10.351, 3.227], [6.525, 5.363, 4.57], [0.38, 11.79, 3.663], [5.488, 3.057, 1.381], [9.355, 7.897, 3.558], [7.567, 2.028, 11.739], [5.232, 10.607, 9.631], [3.355, 8.225, 5.733], [3.985, 4.844, 8.035], [12.098, 0.43, 13.531], [7.578, 2.975, 7.677], [13.095, 8.139, 1.196], [1.188, 3.935, 10.442], [1.171, 1.702, 7.232], [7.376, 7.238, 10.333], [4.329, 0.553, 8.111], [10.349, 4.712, 11.998], [2.131, 7.885, 10.41], [0.158, 3.911, 0.752], [2.645, 4.141, 4.107], [3.749, 0.966, 12.006], [4.663, 4.892, 11.682], [7.07, 9.29, 6.255], [1.113, 10.47, 8.178], [10.668, 0.356, 5.74], [9.311, 12.395, 2.473], [11.982, 3.89, 4.261], [12.732, 10.495, 11.242]]}}, "run_times": ["a learned potential's quench at 0.5 K/ps in LAMMPS, 4 melts to a run, 4 runs (400 atoms): 4,768 to 4,791 s each on 4 vCPUs (Intel Xeon).", "a learned potential's quench of 6 small cells in LAMMPS (80 atoms): 169 s on 4 vCPUs (AMD EPYC).", "r²SCAN-D3 relaxation, 6 runs (78 to 80 atoms): 110 to 391 s each on 16 vCPUs (Intel Xeon).", "r²SCAN-D3 single point, 6 runs (78 to 80 atoms): 12 to 37 s each on 16 vCPUs (Intel Xeon).", "HSE06 single point, 6 runs (78 to 80 atoms): 42 to 131 s each on 16 vCPUs (Intel Xeon)."]}